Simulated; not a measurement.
{"property": "local vibrational modes of a defect", "host": "zinc-blende ZnS", "formula": "ZnS", "defect": "Al on a site of Zn paired with Na on a site of Zn", "symbol": "Al_Zn–Na_Zn", "charge": "0", "space_group_of_the_host": "F-43m", "series": ["Local modes of Al on a site of Zn paired with another defect, in zinc-blende ZnS", "Local modes of Al_Zn–Na_Zn in zinc-blende ZnS, by charge", "Local modes of Al_Zn–Na_Zn(0) across hosts"], "method": "Every value is calculated by DFT, and not measured, in the plane-wave PAW program VASP 6.6.1, and is in the meta-GGA r²SCAN unless it's under another method's name. The cell has 64 sites, on the lattice of r²SCAN in our DFT code, with a shifted 2×2×2 k-mesh, a cutoff of 500 eV and the PAW files Al, Na_pv, S_GW and Zn_GW. Each run began with a rough one in PBEsol. The form and spin that it starts from were the lowest at this charge in HSE06, in a search of many sites, shapes and spins in our DFT code, on an earlier build, in which this charge is stable for some Fermi levels. That leaves out states whose carrier spreads into the host's bands. Such a search misses a lower form in about 4% of cases. r²SCAN relaxed that start, and moved the light atom (Al#1) by ±0.02 Å along three axes. The other force constants began as the perfect supercell's in r²SCAN, with guessed springs for new bonds. Those that a local mode needs were then calculated, by further moves along it, until at least 95% of it lay along calculated moves. That analysis is by our own code. To compare methods, r²SCAN, the screened hybrid HSE06 and the GGAs PBEsol and RPBE were each set to relax the defect in a cell of 64 sites with one k-point, and to move it there along the highest of those modes, up to three (only the highest of a degenerate set), allowing for a small change in their shape. All keep that one lattice. Each method's own would change its values. There is no dispersion term, spin–orbit coupling, temperature or zero-point expansion of the lattice.", "lab_check": "For modes of heavier atoms, r²SCAN passed a check against 45 measured lines in semiconductors, with none in an oxide. It found no mode for one. Its harmonic values of the rest were 2.0% off on average and 9% at worst, and its changes between defects in one host were 8% off, with the right sign in 269 of the 270 that were over 3%. HSE06 was about 2% off, and PBEsol and RPBE 3 to 4% too low. Over both H and heavier atoms, 45 isotope shifts were 4.6% off. Most of the measured lines were read in abstracts, reviews and tables, and no mode in a gap of the host's bands was among them.", "known_error": "No larger cell was tried in this host. In silicon, a cell of this size with this k-mesh mostly gave wavenumbers up to 3% lower than one of 216 sites, and another structure for H beside Pt or Ag. Harder PAW files at 950 eV changed 115 defects' modes by 0.5% on average and 7% at most. Moving every atom changed three defects' by at most 0.2%. A mode near a band's edge can count as local in one cell and not in another, and one can be missed if it's weakly localised, above all in a gap, or if it lies mostly on a displaced neighbour. Under 1,000 cm⁻¹ HSE06's values, which come from its forces, are now and then rough. ", "definitions": "A local mode here lies outside the perfect crystal's phonon bands (over 1% above their top, or in a gap and 2.5% clear of them), and has at least 30% of its kinetic energy on the light atoms and their neighbours. The defect's other atoms may have modes of their own, which are given apart, and only where they were calculated and lie over 2% above the bands. The point group is that of the atoms within about 3 Å of the defect, to 0.05 Å. Modes that it makes degenerate are given as one, at their mean, since the cell's shape and its k-points can split them, and can lower the point group too. Wavenumbers are harmonic unless they're called anharmonic, and are for each element's commonest isotope. Whether a mode shows in infrared absorption or Raman scattering isn't calculated. A light atom's force constants and own wavenumbers are with every other atom held, along its three principal axes, and aren't lines of a spectrum. Its quartiles are those of the wavenumbers among which its kinetic energy along that axis is shared once all atoms move. Inside the host's bands these are rough, since they rest mostly on the perfect crystal's force constants, and are no sharp lines. A small v is a vacancy.", "notes": ["The calculated moves show that the defect has a further mode above the host's bands. It has no value here, as it lies mostly on other atoms, or wasn't calculated in full."], "structure_in_r²SCAN": {"shape": "One Al lies on a 4-fold site of Zn, with 4 S at 2.22 to 2.29 Å. One Na lies on a 4-fold site of Zn, with 4 S at 2.54 to 2.57 Å. Those two atoms are 3.86 Å apart.", "point_group": "Cs", "atoms_Å": {"Al#1": "0.000 0.000 0.000", "S#2": "1.212 -1.412 -1.212", "S#3": "-1.321 -1.292 1.321", "S#4": "1.337 1.338 1.284", "S#5": "-1.284 1.338 -1.337", "Na#6": "2.731 -0.002 -2.731", "S#7": "4.205 -1.444 -4.205", "S#8": "1.271 1.483 -4.188", "S#9": "4.187 1.483 -1.271"}, "largest_force_left_eV/Å": 0.006}, "electrons_in_r²SCAN": {"net_spin_μB": 0, "least_gap_within_one_spin_at_the_k_point_eV": 3.55, "energies_of_other_net_spins_above_it_unrelaxed_with_64_sites_and_one_k_point_eV": {"2 μB": 3.5}}, "top_of_the_host's_phonon_bands_in_r²SCAN": "352 cm⁻¹, from the force constants of a perfect cell of 216 sites. Those lack the long-range field of the longest longitudinal optical waves, which may lie higher, or in a gap. Without that field a gap among the optical bands can also close, and a mode in it then isn't listed.", "local_modes": [{"r²SCAN_wavenumber_cm⁻¹": 469, "degeneracy": 1, "lies": "34% above the host's phonon bands", "motion": "It mainly stretches S#2–Al#1.", "shares_of_its_kinetic_energy": {"Al#1": 0.59, "S#2": 0.35}, "moves_for_a_longest_of_1": {"Al#1": "-0.52 0.67 0.53", "S#2": "0.39 -0.45 -0.39", "S#3": "0.07 0.02 -0.07", "S#4": "-0.06 -0.11 -0.10", "S#5": "0.09 -0.10 0.06"}, "changes_of_bonds_with_those_moves": {"Al#1–S#2": 1.71, "Al#1–S#3": -0.32, "Al#1–S#4": -0.53, "Al#1–S#5": -0.52}, "direction_of_Al#1's_move": "7° from a ⟨111⟩ direction", "isotopes_in_r²SCAN": [{"change": "³⁴S in place of ³²S at S#2", "wavenumber_cm⁻¹": 464, "shift_cm⁻¹": -4.8}], "by_method_with_64_sites_and_one_k_point_cm⁻¹": {"r²SCAN": 470, "HSE06": 477, "PBEsol": 454, "RPBE": 471}, "methods'_range_as_%_of_their_mean": 4.8}, {"r²SCAN_wavenumber_cm⁻¹": 435, "degeneracy": 1, "lies": "24% above the host's phonon bands", "motion": "It mainly stretches S#3–Al#1.", "shares_of_its_kinetic_energy": {"Al#1": 0.57, "S#3": 0.3, "S#4": 0.05, "S#5": 0.04}, "moves_for_a_longest_of_1": {"Al#1": "0.48 0.74 -0.47", "S#3": "-0.40 -0.36 0.40", "S#4": "-0.16 -0.18 -0.11", "S#5": "0.10 -0.17 0.16"}, "changes_of_bonds_with_those_moves": {"Al#1–S#3": 1.64, "Al#1–S#4": -0.71, "Al#1–S#5": -0.69}, "direction_of_Al#1's_move": "13° from a ⟨111⟩ direction", "isotopes_in_r²SCAN": [{"change": "³⁴S in place of ³²S at S#3", "wavenumber_cm⁻¹": 431, "shift_cm⁻¹": -3.8}], "by_method_with_64_sites_and_one_k_point_cm⁻¹": {"r²SCAN": 435, "HSE06": 441, "PBEsol": 420, "RPBE": 436}, "methods'_range_as_%_of_their_mean": 4.7}, {"r²SCAN_wavenumber_cm⁻¹": 422, "degeneracy": 1, "lies": "20% above the host's phonon bands", "shares_of_its_kinetic_energy": {"Al#1": 0.57, "S#5": 0.18, "S#4": 0.18}, "moves_for_a_longest_of_1": {"Al#1": "0.70 -0.01 0.71", "S#2": "-0.06 0.00 -0.06", "S#3": "-0.04 0.00 -0.05", "S#4": "-0.32 -0.27 -0.31", "S#5": "-0.31 0.28 -0.32", "S#8": "-0.05 0.00 0.05", "S#9": "0.05 0.00 -0.05"}, "changes_of_bonds_with_those_moves": {"Al#1–S#4": -1.33, "Al#1–S#5": 1.34}, "direction_of_Al#1's_move": "0° from a ⟨110⟩ direction", "by_method_with_64_sites_and_one_k_point_cm⁻¹": {"r²SCAN": 422, "HSE06": 429, "PBEsol": 407, "RPBE": 424}, "methods'_range_as_%_of_their_mean": 5.2}, {"r²SCAN_wavenumber_cm⁻¹": 356, "degeneracy": 1, "lies": "1% above the host's phonon bands, but so near them that the longest longitudinal optical waves, which the cell lacks, may reach it", "motion": "It's mostly a motion of other atoms, with under a tenth of its kinetic energy on Al#1.", "shares_of_its_kinetic_energy": {"S#3": 0.11, "S#4": 0.11, "S#5": 0.1, "S#2": 0.09, "S#8": 0.08, "S#9": 0.07, "S#7": 0.06, "Na#6": 0.03}, "moves_for_a_longest_of_1": {"Al#1": "0.06 -0.26 -0.10", "S#2": "0.59 -0.35 -0.59", "S#3": "-0.67 -0.27 0.69", "S#4": "0.56 0.62 0.54", "S#5": "-0.51 0.53 -0.60", "Na#6": "-0.34 -0.50 0.23", "S#7": "-0.18 -0.60 0.38", "S#8": "-0.82 -0.04 0.23", "S#9": "0.22 -0.26 0.69"}, "changes_of_bonds_with_those_moves": {"Al#1–S#2": 0.61, "Al#1–S#3": 0.89, "Al#1–S#4": 1.17, "Al#1–S#5": 1.07}}, {"r²SCAN_wavenumber_cm⁻¹": 263, "degeneracy": 1, "lies": "in the gap between the host's phonon bands, from 219 to 274 cm⁻¹", "motion": "It's mostly a motion of other atoms, with under a tenth of its kinetic energy on Al#1.", "shares_of_its_kinetic_energy": {"S#2": 0.15, "S#5": 0.13, "S#7": 0.12, "S#4": 0.1, "S#8": 0.1, "S#9": 0.09, "Na#6": 0.03}, "moves_for_a_longest_of_1": {"Al#1": "0.14 0.08 -0.11", "S#2": "0.54 0.70 -0.47", "S#3": "0.24 -0.13 -0.21", "S#4": "-0.49 0.05 0.65", "S#5": "-0.77 -0.17 0.45", "Na#6": "-0.28 -0.26 0.29", "S#7": "-0.55 0.50 0.51", "S#8": "0.40 -0.46 0.52", "S#9": "-0.49 -0.43 -0.40"}}], "light_atoms_in_r²SCAN": [{"atom": "Al#1", "neighbours_Å": {"S#2": 2.22, "S#3": 2.271, "S#4": 2.286, "S#5": 2.286}, "principal_axes": [{"axis": "-0.50 0.70 0.51", "force_constant_eV/Å²": 14.4, "own_wavenumber_cm⁻¹": 381, "quartiles_cm⁻¹": [210, 470, 470]}, {"axis": "-0.50 -0.71 0.49", "force_constant_eV/Å²": 12.3, "own_wavenumber_cm⁻¹": 352, "quartiles_cm⁻¹": [200, 440, 440]}, {"axis": "0.70 -0.01 0.71", "force_constant_eV/Å²": 11.7, "own_wavenumber_cm⁻¹": 344, "quartiles_cm⁻¹": [200, 420, 420]}]}], "bonds_by_method_with_64_sites_and_one_k_point_Å": {"mean from Al#1 to S#2, S#3, S#4 and S#5": {"r²SCAN": 2.266, "HSE06": 2.259, "PBEsol": 2.279, "RPBE": 2.264}}, "host_crystal": {"primitive_cell_Å": ["2.6951 -2.6951 0.0000", "-2.6951 0.0000 -2.6951", "2.6951 2.6951 0.0000"], "supercell_matrices": {"64 sites": [[-2, 0, 2], [-2, 0, -2], [-2, -4, -2]]}}, "run_times": ["r²SCAN relaxation, force constants and local modes, in VASP, in the small cell, on a 2×2×2 k-mesh (64 atoms): 12,154 s on 32 vCPUs (AMD EPYC).", "r²SCAN relaxation and displacements, in VASP, in the small cell (64 atoms): 1,362 s on 16 vCPUs (Intel Xeon).", "HSE06 relaxation and displacements, in VASP, in the small cell (64 atoms): 2,660 s on 32 vCPUs (AMD EPYC).", "PBEsol relaxation and displacements, in VASP, in the small cell (64 atoms): 527 s on 16 vCPUs (AMD EPYC).", "RPBE relaxation and displacements, in VASP, in the small cell (64 atoms): 456 s on 16 vCPUs (Intel Xeon).", "r²SCAN single point at another spin, in VASP, in the small cell (64 atoms): 247 s on 16 vCPUs (Intel Xeon)."]}